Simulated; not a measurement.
{"series": "Single impacts of Ar at 25 eV on α-quartz SiO₂(0001) with 9.7 geminal silanols per nm², after adding 2.8 HCl per nm², along the normal", "what_changes": "the aim", "about": "These values are gathered from the members' own records, and the series may have further members that aren't given here. A pair of members is compared in the methods that have both. The methods disagree on it if two put it in opposite orders, each by more than any stated margin, and it's otherwise too close to tell if one is within that margin. Signs are counted likewise. A percentage is null where the mean size is within the margin. Agreement between methods doesn't show that they're right.", "quantities": [{"quantity": "the share of its energy that the projectile takes away, in %", "methods_and_checks": ["Each value is from one trajectory of a neutral atom into a slab at rest, by Born–Oppenheimer dynamics in VASP in the functional that is named. It hasn't been checked against measurements. The periodic cells are small, which can change what leaves and the damage. Such cells were tested against much larger ones with Ar, on a learned potential. Where either cell lost an atom off its top, both lost as many in about 70%. The counts of broken bonds differed by 28% of their mean. Bonds are judged by distance."], "members": [{"member": "a point 0.1 Å from the highest Si atom", "note": "In r²SCAN: The Ar is reflected, and keeps 1.18 eV (4.7% of its energy). Nothing else leaves within 415 fs. Once relaxed, atoms of the slab that have moved by over 1 Å: 1 Si, 2 Cl, 2 O and 6 H (the deepest began 1.2 Å beneath the host's top). The furthest move is 3.80 Å. Bonds between its remaining atoms that are broken: 1 Si–O, 1 O–H and 1 Cl–H. New ones: 2 Si–O and 2 O–H (1.03 to 1.86 Å). Its own record lists a doubt.", "r²SCAN": 4.7}, {"member": "point 1 of an evenly scattered sequence", "note": "In r²SCAN: The Ar is reflected, and keeps 0.79 eV (3.2% of its energy). Knocked off the top: HCl (loose before the impact) and HCl (loose before the impact). Once relaxed, atoms of the slab that have moved by over 1 Å: 1 Cl and 3 H (the deepest began 0.7 Å above the host's top). The furthest move is 2.19 Å. Bonds between its remaining atoms that are broken: none. New ones: none. Its own record lists a doubt.", "r²SCAN": 3.2}]}, {"quantity": "the projectile's greatest depth beneath the host's highest atom, in Å", "methods_and_checks": ["Each value is from one trajectory of a neutral atom into a slab at rest, by Born–Oppenheimer dynamics in VASP in the functional that is named. It hasn't been checked against measurements."], "members": [{"member": "a point 0.1 Å from the highest Si atom", "note": "Its own record lists a doubt.", "r²SCAN": -0.2}, {"member": "point 1 of an evenly scattered sequence", "note": "Its own record lists a doubt.", "r²SCAN": -0.06}]}, {"quantity": "the greatest kinetic energy of any of the slab's atoms, in eV", "methods_and_checks": ["Each value is from one trajectory of a neutral atom into a slab at rest, by Born–Oppenheimer dynamics in VASP in the functional that is named. It hasn't been checked against measurements."], "members": [{"member": "a point 0.1 Å from the highest Si atom", "note": "Its own record lists a doubt.", "r²SCAN": 7.0}, {"member": "point 1 of an evenly scattered sequence", "note": "Its own record lists a doubt.", "r²SCAN": 7.5}]}, {"quantity": "the potential energy at the step with the greatest force on the projectile, in eV", "methods_and_checks": ["Single points in VASP on structures from one r²SCAN trajectory for each member, counted from the slab at rest and the projectile far away. All the methods share those structures, and what an impact leaves is partly chance, so their agreement doesn't make a jump between members a trend. No such energy has been checked against a measurement."], "members": [{"member": "a point 0.1 Å from the highest Si atom", "note": "Its own record lists a doubt.", "r²SCAN": 9.04, "r²SCAN+rVV10": 8.84, "PBEsol": 8.63, "RPBE": 9.79}, {"member": "point 1 of an evenly scattered sequence", "note": "Its own record lists a doubt.", "r²SCAN": 7.74, "r²SCAN+rVV10": 7.58, "PBEsol": 7.48, "RPBE": 8.4}], "agreement": {"margin": 0.2, "all methods": {"on_each_member's_sign": {"agree": 2, "disagree": 0}, "on_each_pair's_order": {"agree": 1, "disagree": 0}}, "r²SCAN+rVV10 against r²SCAN": {"on_each_member's_sign": {"agree": 2, "disagree": 0}, "on_each_pair's_order": {"agree": 1, "disagree": 0}, "mean_difference": -0.18, "mean_absolute_difference_as_percent_of_the_mean_size": 2.1, "mean_absolute_difference_in_changes_between_members_as_percent_of_their_mean_size": 3.1}, "PBEsol against r²SCAN": {"on_each_member's_sign": {"agree": 2, "disagree": 0}, "on_each_pair's_order": {"agree": 1, "disagree": 0}, "mean_difference": -0.335, "mean_absolute_difference_as_percent_of_the_mean_size": 4.0, "mean_absolute_difference_in_changes_between_members_as_percent_of_their_mean_size": 11.5}, "RPBE against r²SCAN": {"on_each_member's_sign": {"agree": 2, "disagree": 0}, "on_each_pair's_order": {"agree": 1, "disagree": 0}, "mean_difference": 0.705, "mean_absolute_difference_as_percent_of_the_mean_size": 8.4, "mean_absolute_difference_in_changes_between_members_as_percent_of_their_mean_size": 6.9}}}, {"quantity": "the lasting energy of the relaxed slab and of all that left it, in eV", "methods_and_checks": ["Single points in VASP on structures from one r²SCAN trajectory for each member, counted from the slab at rest and the projectile far away. All the methods share those structures, and what an impact leaves is partly chance, so their agreement doesn't make a jump between members a trend. No such energy has been checked against a measurement. The periodic cells are small, which can change what leaves and the damage. Such cells were tested against much larger ones with Ar, on a learned potential. Where either cell lost an atom off its top, both lost as many in about 70%. The counts of broken bonds differed by 28% of their mean. Bonds are judged by distance."], "members": [{"member": "a point 0.1 Å from the highest Si atom", "note": "Its own record lists a doubt.", "r²SCAN": 3.87, "r²SCAN+rVV10": 3.85, "PBEsol": 3.6, "RPBE": 3.67}, {"member": "point 1 of an evenly scattered sequence", "note": "Its own record lists a doubt.", "r²SCAN": 0.56, "r²SCAN+rVV10": 0.77, "PBEsol": 0.89, "RPBE": -0.01}], "agreement": {"margin": 0.3, "all methods": {"on_each_member's_sign": {"agree": 1, "disagree": 0, "too_close_to_tell": 1}, "on_each_pair's_order": {"agree": 1, "disagree": 0}}, "r²SCAN+rVV10 against r²SCAN": {"on_each_member's_sign": {"agree": 2, "disagree": 0}, "on_each_pair's_order": {"agree": 1, "disagree": 0}, "mean_difference": 0.095, "mean_absolute_difference_as_percent_of_the_mean_size": 5.2, "mean_absolute_difference_in_changes_between_members_as_percent_of_their_mean_size": 6.9}, "PBEsol against r²SCAN": {"on_each_member's_sign": {"agree": 2, "disagree": 0}, "on_each_pair's_order": {"agree": 1, "disagree": 0}, "mean_difference": 0.03, "mean_absolute_difference_as_percent_of_the_mean_size": 13.5, "mean_absolute_difference_in_changes_between_members_as_percent_of_their_mean_size": 18.1}, "RPBE against r²SCAN": {"on_each_member's_sign": {"agree": 1, "disagree": 0, "too_close_to_tell": 1}, "on_each_pair's_order": {"agree": 1, "disagree": 0}, "mean_difference": -0.385, "mean_absolute_difference_as_percent_of_the_mean_size": 17.4, "mean_absolute_difference_in_changes_between_members_as_percent_of_their_mean_size": 11.2}}}]}